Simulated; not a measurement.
{"formula": "Cm(NO3)(OH)2", "space_group": "P2_1", "property": "Bader charges", "method": {"name": "r²SCAN+rVV10, with Bader's analysis of the density", "program": "our DFT code", "known_error": "In our tests on over 100 crystals, our DFT code's and VASP's mean charges of an element differed by 0.01 e in the median, and by about 0.3 e at most, in perchlorates, where our DFT code's match a calculation with all the electrons."}, "notes": ["Sites are numbered by element in the order of the structure's list, and are given only where an element's atoms differ by 0.05 e or more.", "A Bader charge is not an oxidation state: in a salt it's usually smaller, and in an alloy it also counts how the atoms share the space.", "Our own script averages the atoms' charges, and gives any maximum of the density on a bond between two like atoms of a non-metal or metalloid to those atoms.", "The values leave out spin–orbit coupling.", "The remaining notes are on the crystal's structure and ground state.", "Nearly all the compounds of Cm from which the hull is built are copies of like elements' compounds, so a missing competing phase is likelier than usual.", "The gap in r²SCAN+rVV10 is typically 20 to 30% too narrow, by our tests.", "With spin–orbit coupling a gap in r²SCAN+rVV10 is usually too narrow, so it needn't be nearer the real one than the gap without.", "r²SCAN+rVV10 can choose the wrong magnetic order, or give one to a crystal that really has none."], "values": {"mean_charges_e": {"Cm": 2.22, "N": 0.91, "H": 0.6, "O": -0.87}, "charges_of_unlike_sites_e": {"O1": -1.3, "O2": -0.57, "O3": -0.52, "O4": -0.65, "O5": -1.3}, "mean_basin_volumes_Å3": {"Cm": 16.5, "N": 5.2, "H": 2.0, "O": 13.0}}, "structure": {"cell": {"a": 6.284, "b": 3.801, "c": 7.671, "beta": 98.02}, "sites": [["Cm", "2a", 0.233, 0, 0.4017], ["N", "2a", 0.2804, 0.3877, 0.0621], ["H", "2a", 0.1077, 0.9947, 0.7644], ["H", "2a", 0.3356, 0.4795, 0.6904], ["O", "2a", 0.0281, 0.0021, 0.6467], ["O", "2a", 0.158, 0.1272, 0.065], ["O", "2a", 0.3139, 0.527, 0.9252], ["O", "2a", 0.3717, 0.502, 0.2105], ["O", "2a", 0.3769, 0.4936, 0.5736]], "relaxed_in": "r²SCAN+rVV10", "starting_structure": "a guess, made by putting other elements into another crystal's structure, with its cell estimated from like compounds, by learned potentials and a fit to DFT's volumes"}, "ground_state": {"method": "r²SCAN+rVV10", "program": "our DFT code", "energy_above_hull_meV_per_atom": 0, "magnetic_order": "antiferromagnetic"}, "run_times": {"this_property": ["Our DFT code, r²SCAN+rVV10 single point with Bader charges (36 atoms, 120 k-points, spin-polarised): 4.2 min on 16 vCPUs (Intel Xeon)."]}}